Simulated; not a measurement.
{"formula": "Rb2K4Zn2O5", "space_group": "C2/m", "property": "band gap", "method": {"name": "HSE06, without phonons or spin–orbit coupling, but for the values that name the coupling", "program": "dft", "known_error": "In our tests on 31 oxides and halides of Zn, Cd, Ga, In, Ge, Sn or Sb, HSE06's gap was nearly always narrower than the measured one, by 0.55 eV on average."}, "notes": ["Coordinates of k are in the reciprocal axes of the conventional cell."], "values": {"band_gap_eV": 2.96, "gap_type": "indirect", "valence_top_at": "zone-boundary point k = (0, 1, 0)", "conduction_bottom_at": "Γ", "least_direct_gap_eV": 3.0, "least_direct_gap_at": "Γ", "band_gap_with_spin_orbit_eV": 2.96}, "structure": {"cell": {"a": 6.776, "b": 11.671, "c": 6.676, "beta": 91.67}, "sites": [["Rb", "4i", 0.3352, 0, 0.3071], ["K", "4g", 0, 0.2301, 0], ["K", "4h", 0, 0.2234, 0.5], ["Zn", "4i", 0.2061, 0, 0.8085], ["O", "2a", 0, 0, 0], ["O", "8j", 0.1978, 0.3587, 0.2747]], "relaxed_in": "r²SCAN", "starting_structure": "a guess, made by putting other elements into another crystal's structure, and relaxing or resizing it with learned potentials"}, "ground_state": {"method": "r²SCAN", "program": "dft", "energy_above_hull_meV_per_atom": 0, "band_gap_eV": 1.98, "magnetic_order": "none"}, "notes_on_the_results": {"notes": ["Spin–orbit coupling doesn't change the gap in r²SCAN on this structure, and so is taken not to change HSE06's."]}, "run_times": {"this_property": ["HSE06 single point with band energies (13 atoms, 36 k-points, bands at 4 k-points): 12 s on 16 vCPUs (AMD EPYC).", "r²SCAN+SOC single point with band energies (13 atoms, 32 k-points, with a search for the band edges over many further k-points): 12 s on 16 vCPUs (AMD EPYC).", "Together these used 6.4 vCPU-minutes.", "Of these, the runs added for a study of the band edges with spin–orbit coupling (methods run: r²SCAN+SOC) used 3.2 vCPU-minutes.", "A calculation may also rest on runs that weren't added for it."]}}